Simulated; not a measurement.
{"material": "Pd2Al3", "structure_type": "D513", "space_group": "P-3m1 (164)", "method": "Plane-wave PAW DFT, on a perfect, fully ordered crystal. r²SCAN, PBEsol and RPBE each relaxed it at 0 K within its space group, and searched its primitive cell for a lower electronic or magnetic state. Each keeps its own lattice. The main method is r²SCAN, whose lattice and moments any further method takes, with no such search. Spin–orbit coupling is left out unless it's named. The values are thermal means at 295 K over the interpolated bands' Fermi surface, of both spins. ρλ is the resistivity times the mean free path if every state has the same path, and at equal specularity and reflection a lower one usually means that walls and grain boundaries cost less. Its mean is that of the mean conductivity. The ballistic conductance is per area of the named plane. Sheets are counted in the double-zone scheme where the space group sticks bands together. A separate HSE06 run did search for a lower state, and the doubts give its result. These values have no lab check of their own.", "conventional_cell_by_method": {"r²SCAN": {"a_A": 4.2179, "c_A": 5.1622}, "PBEsol": {"a_A": 4.206, "c_A": 5.1489}, "RPBE": {"a_A": 4.2769, "c_A": 5.238}}, "primitive_cell_in_r²SCAN": {"vectors_A": [[4.2179, 0.0, 0.0], [-2.109, 3.6528, 0.0], [0.0, 0.0, 5.1622]], "fractional_sites": [["Al", 0.0, 0.0, 0.0], ["Al", 0.3333, 0.6667, 0.6458], ["Al", 0.6667, 0.3333, 0.3542], ["Pd", 0.3333, 0.6667, 0.157], ["Pd", 0.6667, 0.3333, 0.843]]}, "by_method": {"r²SCAN": {"rho_lambda_1e-16_ohm_m2": {"along a": 12.9, "along c": 19.6, "mean": 14.6}, "ballistic_conductance_1e15_S_m2": {"(0001)": 0.433, "(10-10)": 0.551, "(11-20)": 0.543, "(10-11)": 0.522, "mean over all planes": 0.514}, "area_of_both_spins_per_A2": 21.0, "mean_speed_1e5_m_s": 10.4, "states_per_eV_and_atom": 0.219}, "PBEsol": {"rho_lambda_1e-16_ohm_m2": {"along a": 12.6, "along c": 18.5, "mean": 14.1}, "ballistic_conductance_1e15_S_m2": {"(0001)": 0.455, "(10-10)": 0.566, "(11-20)": 0.556, "(10-11)": 0.54, "mean over all planes": 0.531}, "area_of_both_spins_per_A2": 21.6, "mean_speed_1e5_m_s": 9.86, "states_per_eV_and_atom": 0.236}, "RPBE": {"rho_lambda_1e-16_ohm_m2": {"along a": 12.8, "along c": 18.7, "mean": 14.3}, "ballistic_conductance_1e15_S_m2": {"(0001)": 0.45, "(10-10)": 0.559, "(11-20)": 0.547, "(10-11)": 0.534, "mean over all planes": 0.524}, "area_of_both_spins_per_A2": 21.4, "mean_speed_1e5_m_s": 9.67, "states_per_eV_and_atom": 0.249}, "r²SCAN with spin–orbit coupling": {"rho_lambda_1e-16_ohm_m2": {"along a": 13.0, "along c": 20.2, "mean": 14.7}, "ballistic_conductance_1e15_S_m2": {"(0001)": 0.423, "(10-10)": 0.548, "(11-20)": 0.541, "(10-11)": 0.517, "mean over all planes": 0.51}, "area_of_both_spins_per_A2": 20.8, "mean_speed_1e5_m_s": 10.3, "states_per_eV_and_atom": 0.219}, "LAK": {"rho_lambda_1e-16_ohm_m2": {"along a": 13.1, "along c": 20.1, "mean": 14.9}, "ballistic_conductance_1e15_S_m2": {"(0001)": 0.423, "(10-10)": 0.541, "(11-20)": 0.533, "(10-11)": 0.513, "mean over all planes": 0.505}, "area_of_both_spins_per_A2": 20.6, "mean_speed_1e5_m_s": 10.6, "states_per_eV_and_atom": 0.213}, "TASK": {"rho_lambda_1e-16_ohm_m2": {"along a": 13.2, "along c": 20.8, "mean": 15.0}, "ballistic_conductance_1e15_S_m2": {"(0001)": 0.413, "(10-10)": 0.538, "(11-20)": 0.533, "(10-11)": 0.507, "mean over all planes": 0.5}, "area_of_both_spins_per_A2": 20.4, "mean_speed_1e5_m_s": 11.1, "states_per_eV_and_atom": 0.198}, "HSE06": {"rho_lambda_1e-16_ohm_m2": {"along a": 12.8, "along c": 19.1, "mean": 14.4}, "ballistic_conductance_1e15_S_m2": {"(0001)": 0.442, "(10-10)": 0.559, "(11-20)": 0.549, "(10-11)": 0.532, "mean over all planes": 0.523}, "area_of_both_spins_per_A2": 21.3, "mean_speed_1e5_m_s": 11.6, "states_per_eV_and_atom": 0.198}}, "mean_rho_lambda": {"range_across_methods_as_percent_of_their_mean": 5.9, "over_copper's_in_the_same_functional": {"r²SCAN": 2.22, "PBEsol": 2.17, "RPBE": 2.07, "r²SCAN with spin–orbit coupling": 2.23, "LAK": 2.26, "TASK": 2.28, "HSE06": 2.18}}, "sheets_in_r²SCAN_at_0_K_with_at_least_1_percent_of_the_area": [{"copies": 1, "form": "open", "percent_of_the_area": 43.0, "mean_speed_1e5_m_s": 9.39}, {"copies": 1, "form": "open", "percent_of_the_area": 31.0, "mean_speed_1e5_m_s": 11.5}, {"copies": 1, "form": "closed, around holes", "percent_of_the_area": 18.0, "mean_speed_1e5_m_s": 13.6}, {"copies": 2, "form": "closed, around electrons", "percent_of_the_area": 7.6, "mean_speed_1e5_m_s": 3.9}], "percent_of_the_projected_states_within_0.1_eV_of_the_Fermi_level_in_r²SCAN": {"Al s": 7, "Al p": 57, "Al d": 1, "Pd s": 2, "Pd p": 5, "Pd d": 27}, "notes_on_the_results": {"doubts": ["In HSE06 the program warned of a possible lower state, with a gap or unpaired spins, though true metals can get that warning too. A search of the primitive cell found none."]}, "run_times": ["r²SCAN relaxation of the crystal, with a search for lower electronic states, in the DFT code (5 atoms): 51 s on 16 vCPUs (AMD EPYC).", "PBEsol relaxation of the crystal, with a search for lower electronic states, in the DFT code (5 atoms): 40 s on 32 vCPUs (AMD EPYC).", "RPBE relaxation of the crystal, with a search for lower electronic states, in the DFT code (5 atoms): 40 s on 32 vCPUs (AMD EPYC).", "r²SCAN Fermi surface, in the DFT code (5 atoms): 19 s on 16 vCPUs (AMD EPYC).", "PBEsol Fermi surface, in the DFT code (5 atoms): 12 s on 16 vCPUs (AMD EPYC).", "RPBE Fermi surface, in the DFT code (5 atoms): 13 s on 16 vCPUs (AMD EPYC).", "r²SCAN with spin–orbit coupling Fermi surface, in the DFT code (5 atoms): 33 s on 16 vCPUs (AMD EPYC).", "LAK Fermi surface, in the DFT code (5 atoms): 13 s on 16 vCPUs (AMD EPYC).", "TASK Fermi surface, in the DFT code (5 atoms): 15 s on 16 vCPUs (AMD EPYC).", "HSE06 Fermi surface, in the DFT code (5 atoms): 32 s on 16 vCPUs (AMD EPYC).", "HSE06 Fermi surface after a search for lower electronic states, in the DFT code (5 atoms): 83 s on 16 vCPUs (AMD EPYC)."]}